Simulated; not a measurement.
{"series": "Pairs of a vacancy of As with a defect on a site of Ga in In0.5Ga0.5As ordered in (001) planes, at the charge 0", "what_changes": "the partner", "about": "These values are gathered from the members' own records, and the series may have further members that aren't given here. A pair of members is compared in the methods that have both. The methods disagree on it if two put it in opposite orders, each by more than any stated margin, and it's otherwise too close to tell if one is within that margin. Signs are counted likewise. A percentage is null where the mean size is within the margin. Agreement between methods doesn't show that they're right.", "quantities": [{"quantity": "the relaxation volume, in Å³", "methods_and_checks": ["Plane-wave PAW DFT, from supercells' stresses, with each method on its own lattice. Against measurements, and as a share of their mean size, HSE06 missed the volumes of 12 dopants in Si, Ge, GaAs and diamond by 20% on average, the pressure shifts of 16 levels in Si, Ge, GaAs and InP by 19%, and the traceless dipoles of 6 defects in Si and diamond by 26%, with every clear sign right. Most of those levels' shifts are largely the band's own. No other host was checked, and so no oxide or nitride."], "members": [{"member": "Be on a site of Ga", "HSE06": -21.7, "DD-r²SCAN": -21.6, "r²SCAN": -22.0}, {"member": "Zn on a site of Ga", "HSE06": -11.1, "DD-r²SCAN": -12.0, "r²SCAN": -12.5}, {"member": "a vacancy of Ga", "HSE06": 2.6, "DD-r²SCAN": 2.3, "r²SCAN": 1.9}], "agreement": {"margin": 0.7, "all methods": {"on_each_member's_sign": {"agree": 3, "disagree": 0}, "on_each_pair's_order": {"agree": 3, "disagree": 0}}, "DD-r²SCAN against HSE06": {"on_each_member's_sign": {"agree": 3, "disagree": 0}, "on_each_pair's_order": {"agree": 3, "disagree": 0}, "mean_difference": -0.367, "mean_absolute_difference_as_percent_of_the_mean_size": 3.7, "mean_absolute_difference_in_changes_between_members_as_percent_of_their_mean_size": 4.1}, "r²SCAN against HSE06": {"on_each_member's_sign": {"agree": 3, "disagree": 0}, "on_each_pair's_order": {"agree": 3, "disagree": 0}, "mean_difference": -0.8, "mean_absolute_difference_as_percent_of_the_mean_size": 6.8, "mean_absolute_difference_in_changes_between_members_as_percent_of_their_mean_size": 4.5}}}]}